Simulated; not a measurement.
{"property": "ideal tensile strength", "host": "PdSi", "host_structure": "MnP-type", "load": "tension along [1 0 0]", "series": ["Ideal strengths of MnP-type PdSi", "The ideal strength of MnP-type crystals in tension along [1 0 0]"], "definition": "The crystal is stretched along [1 0 0], which is z, with its atoms and the other five stresses relaxed. The x axis is along [0 1 0]. The ideal strength is the first peak of the true stress against the engineering strain, along a path that keeps the cell's periodicity and the symmetry that the load leaves. It is an upper bound for a crystal with no defects, and real ones usually fail far below it.", "method": "r²SCAN, PBEsol and RPBE each relaxed the crystal and followed its own path, in VASP 6.6.1 (a patched build), in a cell of 8 atoms with 768 k-points and Methfessel–Paxton smearing of 0.2 eV. All values are from plane waves to 600 eV and the PAW datasets Pd_sv_GW and Si. Stresses were corrected for the basis's Pulay stress. An optimiser of ours relaxed whatever the load's symmetry leaves free, until what was left should change the stress by about 1% or 0.02 GPa, though a point, even the peak, can be some 6% high where the crystal is about to give way. The highest point was then nudged, within that symmetry, and relaxed again more tightly. A fall of under 2% or 0.12 GPa isn't counted as a peak. The peak is the highest calculated point, so its strain can be off by half a step, and its stress can be about 2% low. The runs had no spin, and at the highest stress a start from parallel moments found no lower state. r²SCAN's path was tested near its highest stress, and further back if it was unstable there. The test took the phonons by finite displacements (Phonopy), at the 4 wavevectors of a supercell of 32 atoms with 108 k-points, and long waves in every direction from the elastic constants under that stress. It misses instabilities at other wavevectors, and any that has healed by that strain. Wavevectors are in the conventional cell's reciprocal vectors. There is no spin–orbit coupling, zero-point motion or temperature.", "known_errors": "On the cases calculated so far, the main method missed its check against published measurements, most of them taken from abstracts or at second hand: the limit in tension should be at least the strength of the best whiskers, nanowires and sheets, and was 2.4 times that at the median of 31 axes. But it was over 10% below in 5, mostly fcc metals along [1 1 0], whose measurements are themselves doubtful. Over all, the order was right in 84% of the pairs whose measurements differ by over 30%. In a sample of cases, a finer k-mesh with less smearing moved most peaks by under 1%, but several metals' by up to 7%. Where a curve pauses, the mesh can also decide whether that pause counts as the first peak, and so change the value severalfold. Single points in a second code, our DFT code, on the same structures gave most peak stresses within 2%, and all over 1 GPa within 6%. A metal's first slope is less certain than its peak. ", "peak_stress_GPa": {"r2SCAN": 14.7, "PBEsol": 14.8, "RPBE": 12.8}, "agreement": "The methods span 2 GPa, or 14% of their mean size.", "strain_at_the_peak_percent": {"r2SCAN": 17.5, "PBEsol": 21.4, "RPBE": 20.0}, "how_the_path_ends": {"r2SCAN, PBEsol and RPBE": "The stress passes through a smooth peak."}, "earlier_instability": "In r²SCAN the path becomes unstable at about 14.7% strain and 13.4 GPa, which is 91% of its highest stress, by a soft phonon at q = (0, 0.5, 0). Beyond that the crystal would leave this path. It may fail there, or turn into a less symmetric form that carries more, which wasn't followed.", "peak_stress_over_modulus_under_this_load_r2SCAN": 0.083, "unstrained_crystal": {"space_group": "Pnma (62)", "conventional_cell_to_which_the_indices_refer": {"r2SCAN": {"a_ang": 5.58, "b_ang": 3.454, "c_ang": 6.128}, "PBEsol": {"a_ang": 5.557, "b_ang": 3.442, "c_ang": 6.084}, "RPBE": {"a_ang": 5.668, "b_ang": 3.467, "c_ang": 6.236}}, "modulus_under_this_load_from_the_elastic_constants_r2SCAN_GPa": 178, "the_same_from_a_parabola_through_the_path's_first_three_points_r2SCAN_GPa": 191, "structure_r2SCAN": {"cell_ang": [[0.0, 0.0, 5.58], [3.454, 0.0, 0.0], [0.0, 6.128, 0.0]], "atoms_ang": ["Pd 0.864 1.172 0.016", "Pd 2.591 4.236 2.774", "Pd 2.591 4.956 5.564", "Pd 0.864 1.892 2.806", "Si 0.864 3.508 0.982", "Si 2.591 0.444 1.808", "Si 2.591 2.620 4.598", "Si 0.864 5.684 3.772"]}}, "path_r2SCAN": {"columns": ["strain_percent", "stress_GPa", "energy_meV_per_atom", "volume_change_percent", "strain_along_x_percent", "strain_along_y_percent", "the_Pd–Pd_bond_that_stretches_most_ang"], "rows": ["0.0 | 0.0 | 0.0 | 0.0 | 0.0 | 0.0 | 2.882", "1.0 | 1.73 | 0.8 | 0.3 | -0.6 | 0.0 | 2.907", "2.5 | 3.67 | 4.6 | 0.7 | -1.8 | 0.0 | 2.946", "5.0 | 6.19 | 15.1 | 1.1 | -4.1 | 0.4 | 3.011", "7.5 | 8.65 | 31.8 | 1.6 | -5.8 | 0.4 | 3.076", "10.0 | 10.3 | 52.2 | 1.8 | -8.0 | 0.7 | 3.142", "12.5 | 12.0 | 75.8 | 2.1 | -9.8 | 0.6 | 3.207", "15.0 | 13.6 | 102.3 | 2.4 | -11.4 | 0.5 | 3.273", "17.5 | 14.7 | 131.2 | 2.6 | -13.2 | 0.6 | 3.339", "20.0 | 14.3 | 160.5 | 2.8 | -14.9 | 0.7 | 3.407"]}, "tests_of_stability_r2SCAN": {"columns": ["strain_percent", "lowest_phonon", "stiffness_of_the_softest_long_wave_GPa"], "rows": ["10.0 | 1.62 THz at q = (0, 0.5, 0) | 18.9", "12.5 | 1.79 THz at q = (0.5, 0.25, 0.5) | 18.7", "15.0 | 0.72i THz at q = (0, 0.5, 0) | 17.7", "17.5 | 1.83i THz at q = (0, 0.5, 0) | 7.2"]}, "path_PBEsol_strain_percent_and_stress_GPa": "0.0 0.0; 1.0 1.6; 2.5 3.31; 5.0 5.5; 7.5 7.46; 10.0 8.88; 12.5 10.5; 15.0 12.1; 17.5 13.6; 20.0 14.6; 21.4 14.8; 22.0 14.8; 22.5 14.7; 23.1 14.3; 23.8 13.8; 25.0 11.1", "path_RPBE_strain_percent_and_stress_GPa": "0.0 0.01; 1.0 1.28; 2.5 2.37; 5.0 5.18; 7.5 7.0; 10.0 8.54; 12.5 10.1; 15.0 11.4; 17.5 12.5; 20.0 12.8; 20.6 12.8; 21.2 11.4; 22.5 8.81", "at_the_highest_stress_r2SCAN": {"space_group": "Pnma (62)", "stresses_xx_yy_zz_yz_xz_xy_GPa_tension_positive": [0.0, -0.01, 14.7, 0.0, 0.0, 0.0], "bonds_in_the_cell_with_their_lengths_unstrained_and_here_ang": ["4 Pd–Pd: 2.88 to 3.34", "4 Pd–Si: 2.44 to 2.68", "4 Si–Si: 2.76 to 2.91", "8 Pd–Si: 2.59 to 2.65", "8 Pd–Si: 2.47 to 2.47", "4 Pd–Pd: 2.91 to 2.88", "4 Pd–Si: 2.53 to 2.49"], "structure": {"cell_ang": [[0.0, 0.0, 6.557], [2.999, 0.0, 0.0], [0.0, 6.162, 0.0]], "atoms_ang": ["Pd 0.750 1.224 0.078", "Pd 2.249 4.305 3.200", "Pd 2.249 4.938 6.478", "Pd 0.750 1.857 3.357", "Si 0.750 3.448 1.195", "Si 2.249 0.367 2.084", "Si 2.249 2.714 5.362", "Si 0.750 5.795 4.473"]}}, "run_times": ["r²SCAN relaxation of the crystal, in VASP (8 atoms): 1,084 s on 32 vCPUs (AMD EPYC).", "r²SCAN relaxations along the path, in VASP, 2 runs (8 atoms): 1,224 to 1,299 s each on 32 vCPUs (Intel Xeon).", "r²SCAN single point at the peak, and a trial of moments, in VASP (8 atoms): 393 s on 32 vCPUs (AMD EPYC).", "r²SCAN phonons and stiffness of the unstrained crystal, in VASP (32 atoms): 8,674 s on 32 vCPUs (AMD EPYC).", "r²SCAN phonons and stiffness of the strained crystal, in VASP, 4 runs (32 atoms): 9,164 to 10,856 s each on 32 vCPUs (AMD EPYC).", "PBEsol relaxation of the crystal, in VASP (8 atoms): 204 s on 32 vCPUs (AMD EPYC).", "PBEsol relaxations along the path, in VASP, 2 runs (8 atoms): 1,249 to 1,300 s each on 32 vCPUs (AMD EPYC).", "RPBE relaxation of the crystal, in VASP (8 atoms): 256 s on 32 vCPUs (AMD EPYC).", "RPBE relaxations along the path, in VASP, 2 runs (8 atoms): 949 to 1,300 s each on 32 vCPUs (AMD EPYC)."]}